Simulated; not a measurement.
{"formula": "AgAuS2", "space_group": "P2_1/c", "property": "effective masses", "method": {"name": "r²SCAN without spin–orbit coupling or phonons, as the bare bands' conductivity masses, averaged over each edge's carriers at 300 K", "program": "The DFT code and BoltzTraP2 26.3.1"}, "notes": ["A carrier's mass is the harmonic mean over directions.", "The distance to the next band is the least at one k-point, among the states within 0.1 eV of the edge.", "Spin–orbit coupling on its heavy atoms can change the masses markedly.", "Coordinates of k are in the reciprocal axes of the conventional cell.", "The remaining notes are on the crystal's structure and ground state.", "r²SCAN puts Cu's and Ag's filled d levels too high, so such a compound's gap is typically 0.6 to 1.1 eV too narrow, and can close."], "caution": "Some of these results are doubtful; see the notes after them.", "values": {"electron_mass_mₑ": 0.48, "electron_masses_by_direction_mₑ": {"at 10° from c": 0.22, "at 10° from the normal to the bc plane": 0.87, "along b": 1.8}, "electron_density_of_states_mass_mₑ": 1.1, "effective_density_of_conduction_states_at_300_K_per_cm3": 3e+19, "conduction_bottom_at": "near k = (0.04, 0, −0.44)", "distance_to_the_next_conduction_band_eV": 0.0, "hole_mass_mₑ": 0.79, "hole_masses_by_direction_mₑ": {"along c": 0.48, "along b": 0.92, "normal to the bc plane": 1.6}, "hole_density_of_states_mass_mₑ": 1.3, "effective_density_of_valence_states_at_300_K_per_cm3": 3.8e+19, "valence_top_at": "near k = (0.11, 0, −0.11)", "distance_to_the_next_valence_band_eV": 0.37}, "structure": {"cell": {"a": 6.17, "b": 8.838, "c": 6.444, "beta": 109.27}, "sites": [["Ag", "4e", 0.2166, 0.1134, -0.0016], ["Au", "4e", 0.2803, 0.6333, 0.979], ["S", "4e", 0.0589, 0.6955, 0.2105], ["S", "4e", 0.4965, 0.0467, 0.7359]], "relaxed_in": "r²SCAN", "starting_structure": "a guess, made by putting other elements into another crystal's structure, and relaxing or resizing it with learned potentials"}, "ground_state": {"method": "r²SCAN", "program": "dft", "energy_above_hull_meV_per_atom": 0, "magnetic_order": "none"}, "notes_on_the_results": {"notes": ["The gap of these bands, 0.31 eV, is well under HSE06's with spin–orbit coupling, 0.89, so a light band's mass is probably too light."], "on_the_method": {"known_error": "These bands' gap is far from HSE06's, which our tests don't cover, and a light band's mass can then be off by a factor of two or more."}}, "run_times": {"this_property": ["r²SCAN single point with band energies, 6 runs (16 atoms, 72 k-points): from 13 s (bands at 53 k-points) to 27 s (bands at 320 k-points) on 16 vCPUs (AMD EPYC), summing to 2.0 min.", "r²SCAN single point with band energies (16 atoms, 72 k-points, bands at 2 k-points): 20 s on 4 vCPUs (AMD EPYC).", "BoltzTraP2, band interpolation and Boltzmann transport (16 atoms, 4 bands, 776 irreducible k-points): 40 s on 4 vCPUs (AMD EPYC).", "Together these used 36 vCPU-minutes."]}}